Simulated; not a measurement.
{"formula": "LiTcO4", "space_group": "P-1", "property": "orbital make-up of the electronic states", "method": {"name": "r²SCAN, with Löwdin's projections of the states", "program": "our DFT code", "known_error": "In our tests on 61 crystals, our DFT code and VASP agreed within 0.05 eV on a centre and 1 point on a share nine times in ten, but another choice of orbitals often changes a share by 10 to 60% of itself, and typically moves a centre by 0.1 eV, or by 0.3 for an early metal's d and 0.7 for a metal's p."}, "notes": ["Our DFT code projects the states on free atoms' orbitals, made orthogonal by Löwdin's method, and our own script averages over energy, so counts and shares are approximate.", "A shell's centre is the mean energy of the middle 80% of its filled states, over all its element's atoms, and its marks are the means around their 10% and 90% points. Its count includes its share of the bonds, so a formally empty shell has one too.", "What a shell has below the lowest energy that is counted, as in the 2s bands of N, O and F, is left out, so its count can be short.", "Energies are from the valence-band top, and states are counted down to −12 eV. A shell may have gaps between its marks, so its centre is a mean and needn't be a level. Weight in a distant band can pull a mark far out, and the centre too.", "The shares of the highest filled and the lowest empty state are means over any states that are degenerate with them. Those within 0.3 eV can differ, since a flatter band nearby can outweigh that state.", "The rest of the states lies in shells that aren't named, such as most elements' outer s, or in no orbital, as between the atoms. Most metals' empty p shells aren't projected on, so their neighbours' counts and shares take in part of that weight.", "The remaining notes are on the crystal's structure and ground state.", "The gap in r²SCAN is typically 20 to 30% too narrow, by our tests."], "structure": {"cell": {"a": 6.864, "b": 8.39, "c": 9.588, "alpha": 96.84, "beta": 106.61, "gamma": 101.42}, "sites": [["Li", "2i", 0.0358, 0.1903, 0.4915], ["Li", "2i", 0.2455, 0.8018, 0.0908], ["Li", "2i", 0.4646, 0.383, 0.7133], ["Tc", "2i", 0.0054, 0.4942, 0.7559], ["Tc", "2i", 0.2046, 0.0938, 0.8407], ["Tc", "2i", 0.4748, 0.2045, 0.3764], ["O", "2i", 0.0465, 0.3581, 0.3468], ["O", "2i", 0.0559, 0.0252, 0.6575], ["O", "2i", 0.0727, 0.1975, 0.9316], ["O", "2i", 0.1415, 0.3745, 0.6802], ["O", "2i", 0.1549, 0.5877, 0.931], ["O", "2i", 0.2274, 0.6276, 0.2426], ["O", "2i", 0.2529, 0.9291, 0.92], ["O", "2i", 0.2742, 0.8097, 0.5468], ["O", "2i", 0.3388, 0.0315, 0.2457], ["O", "2i", 0.3621, 0.2229, 0.5154], ["O", "2i", 0.4418, 0.2217, 0.8531], ["O", "2i", 0.4798, 0.3766, 0.2962]], "relaxed_in": "r²SCAN", "starting_structure": "a guess, made by putting other elements into another crystal's structure, and relaxing or resizing it with learned potentials"}, "values": {"filled_shells": {"Tc 4d": {"electrons_per_atom": 4.2, "centre_eV": -4.12, "lower_mark_eV": -4.7, "upper_mark_eV": -3.6}, "O 2p": {"electrons_per_atom": 4.7, "centre_eV": -1.74, "lower_mark_eV": -4.4, "upper_mark_eV": -0.2}}, "shares_within_0.3_eV_of_the_valence_band_top_percent": {"O 2p": 98, "the rest": 1}, "shares_within_0.3_eV_of_the_conduction_band_bottom_percent": {"Tc 4d": 49, "O 2p": 47, "the rest": 4}, "shares_of_the_highest_filled_state_percent": {"O 2p": 99, "the rest": 1}, "shares_of_the_lowest_empty_state_percent": {"Tc 4d": 49, "O 2p": 45, "the rest": 5}}, "ground_state": {"method": "r²SCAN", "program": "our DFT code", "energy_above_hull_meV_per_atom": 0, "magnetic_order": "none"}, "run_times": {"this_property": ["Our DFT code, r²SCAN single point with density of states (36 atoms, 36 k-points, 378-point k-mesh for the density of states): 3.0 min on 16 vCPUs (Intel Xeon)."]}}